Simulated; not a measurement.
{"series": "Wet etching by OH⁻, with 4 further water molecules: Si–OSiH₃, with OH or CH₃ on the centre", "what_changes": "the number of CH₃ groups on the centre", "about": "These values are gathered from the members' own records, and the series may have further members that aren't given here. A pair of members is compared in the methods that have both. The methods disagree on it if two put it in opposite orders, each by more than any stated margin, and it's otherwise too close to tell if one is within that margin. Signs are counted likewise. A percentage is null where the mean size is within the margin. Agreement between methods doesn't show that they're right.", "quantities": [{"quantity": "the free-energy barrier at 25 °C, in kJ/mol, as the largest rise from the separate reactants, their complex or an intermediate", "methods_and_checks": ["Each cluster is a free molecule, whose name gives the bond that breaks after a dash, or as atoms 1 and 2 of its SMILES, and one step's rate isn't a film's etch rate. The functionals' values are def2-TZVPD single points by PySCF 2.15.1, in SMD water unless another continuum is named, on B3LYP-D4's structures, which a learned potential proposed, and with B3LYP-D4's vibrations. Any CCSD(T) is Psi4 1.11's DLPNO, with MP2's correction to the basis limit and ωB97M-V's solvation. The separate reactants are the cluster alone, and the etchant with its waters, each at 1 mol/L but for water, which is pure. Every method's barrier is along the path whose top is the lowest found by ωB97M-V, though it may start from a minimum beside that path, and every method's highest free energy is on that same path, which needn't be the lowest by the other methods. These calculations missed their check against measurements. ωB97M-V's barriers are 13 kJ/mol (17%) off on average for molecules in water, and order 49 of 53 clearly different pairs rightly, but its differences are about as far off as the measured ones are large. Against films' etch rates it's 27 kJ/mol (30%) off for Si, Ge and their compounds, and 44 (54%) too low for metals' oxides. It orders only 24 of 35 clear pairs of films rightly, and wrongly makes nitride faster than silica in dilute HF, and Ge slower than Si in H₂O₂.", "Water's own path also runs in such a bath, so a barrier above water's doesn't mean that this etchant slows the step."], "members": [{"member": "Si(OH)₃–OSiH₃", "note": "Associative.", "ωB97M-V": 61.2, "PBE0-D3(BJ)": 69.9, "r²SCAN-D4": 63.6, "LC-ωPBE-D3(BJ)": 67.3, "ωB97M-V in C-PCM": 58.2}, {"member": "Si(CH₃)(OH)₂–OSiH₃", "note": "Associative.", "ωB97M-V": 63.0, "PBE0-D3(BJ)": 71.0, "r²SCAN-D4": 65.5, "LC-ωPBE-D3(BJ)": 68.2, "ωB97M-V in C-PCM": 59.3}], "agreement": {"margin": 4.0, "all methods": {"on_each_member's_sign": {"agree": 2, "disagree": 0}, "on_each_pair's_order": {"agree": 0, "disagree": 0, "too_close_to_tell": 1}}, "PBE0-D3(BJ) against ωB97M-V": {"on_each_member's_sign": {"agree": 2, "disagree": 0}, "on_each_pair's_order": {"agree": 0, "disagree": 0, "too_close_to_tell": 1}, "mean_difference": 8.35, "mean_absolute_difference_as_percent_of_the_mean_size": 13.4, "mean_absolute_difference_in_changes_between_members_as_percent_of_their_mean_size": null}, "r²SCAN-D4 against ωB97M-V": {"on_each_member's_sign": {"agree": 2, "disagree": 0}, "on_each_pair's_order": {"agree": 0, "disagree": 0, "too_close_to_tell": 1}, "mean_difference": 2.45, "mean_absolute_difference_as_percent_of_the_mean_size": 3.9, "mean_absolute_difference_in_changes_between_members_as_percent_of_their_mean_size": null}, "LC-ωPBE-D3(BJ) against ωB97M-V": {"on_each_member's_sign": {"agree": 2, "disagree": 0}, "on_each_pair's_order": {"agree": 0, "disagree": 0, "too_close_to_tell": 1}, "mean_difference": 5.65, "mean_absolute_difference_as_percent_of_the_mean_size": 9.1, "mean_absolute_difference_in_changes_between_members_as_percent_of_their_mean_size": null}, "ωB97M-V in C-PCM against ωB97M-V": {"on_each_member's_sign": {"agree": 2, "disagree": 0}, "on_each_pair's_order": {"agree": 0, "disagree": 0, "too_close_to_tell": 1}, "mean_difference": -3.35, "mean_absolute_difference_as_percent_of_the_mean_size": 5.4, "mean_absolute_difference_in_changes_between_members_as_percent_of_their_mean_size": null}}}, {"quantity": "the path's highest free energy above the separate reactants at 25 °C, in kJ/mol", "methods_and_checks": ["Each cluster is a free molecule, whose name gives the bond that breaks after a dash, or as atoms 1 and 2 of its SMILES, and one step's rate isn't a film's etch rate. The functionals' values are def2-TZVPD single points by PySCF 2.15.1, in SMD water unless another continuum is named, on B3LYP-D4's structures, which a learned potential proposed, and with B3LYP-D4's vibrations. Any CCSD(T) is Psi4 1.11's DLPNO, with MP2's correction to the basis limit and ωB97M-V's solvation. The separate reactants are the cluster alone, and the etchant with its waters, each at 1 mol/L but for water, which is pure. Every method's barrier is along the path whose top is the lowest found by ωB97M-V, though it may start from a minimum beside that path, and every method's highest free energy is on that same path, which needn't be the lowest by the other methods. These calculations missed their check against measurements. ωB97M-V's barriers are 13 kJ/mol (17%) off on average for molecules in water, and order 49 of 53 clearly different pairs rightly, but its differences are about as far off as the measured ones are large. Against films' etch rates it's 27 kJ/mol (30%) off for Si, Ge and their compounds, and 44 (54%) too low for metals' oxides. It orders only 24 of 35 clear pairs of films rightly, and wrongly makes nitride faster than silica in dilute HF, and Ge slower than Si in H₂O₂.", "Water's own path also runs in such a bath, so a barrier above water's doesn't mean that this etchant slows the step."], "members": [{"member": "Si(OH)₃–OSiH₃", "ωB97M-V": 45.5, "PBE0-D3(BJ)": 48.6, "r²SCAN-D4": 42.9, "LC-ωPBE-D3(BJ)": 53.6, "ωB97M-V in C-PCM": 38.3}, {"member": "Si(CH₃)(OH)₂–OSiH₃", "ωB97M-V": 54.5, "PBE0-D3(BJ)": 57.1, "r²SCAN-D4": 51.2, "LC-ωPBE-D3(BJ)": 62.6, "ωB97M-V in C-PCM": 45.5}], "agreement": {"margin": 4.0, "all methods": {"on_each_member's_sign": {"agree": 2, "disagree": 0}, "on_each_pair's_order": {"agree": 1, "disagree": 0}}, "PBE0-D3(BJ) against ωB97M-V": {"on_each_member's_sign": {"agree": 2, "disagree": 0}, "on_each_pair's_order": {"agree": 1, "disagree": 0}, "mean_difference": 2.85, "mean_absolute_difference_as_percent_of_the_mean_size": 5.7, "mean_absolute_difference_in_changes_between_members_as_percent_of_their_mean_size": 5.6}, "r²SCAN-D4 against ωB97M-V": {"on_each_member's_sign": {"agree": 2, "disagree": 0}, "on_each_pair's_order": {"agree": 1, "disagree": 0}, "mean_difference": -2.95, "mean_absolute_difference_as_percent_of_the_mean_size": 5.9, "mean_absolute_difference_in_changes_between_members_as_percent_of_their_mean_size": 7.8}, "LC-ωPBE-D3(BJ) against ωB97M-V": {"on_each_member's_sign": {"agree": 2, "disagree": 0}, "on_each_pair's_order": {"agree": 1, "disagree": 0}, "mean_difference": 8.1, "mean_absolute_difference_as_percent_of_the_mean_size": 16.2, "mean_absolute_difference_in_changes_between_members_as_percent_of_their_mean_size": 0.0}, "ωB97M-V in C-PCM against ωB97M-V": {"on_each_member's_sign": {"agree": 2, "disagree": 0}, "on_each_pair's_order": {"agree": 1, "disagree": 0}, "mean_difference": -8.1, "mean_absolute_difference_as_percent_of_the_mean_size": 16.2, "mean_absolute_difference_in_changes_between_members_as_percent_of_their_mean_size": 20.0}}}]}